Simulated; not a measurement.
{"series": "Mo in place of W at the dislocations of W", "what_changes": "the dislocation", "about": "These values are gathered from the members' own records, and the series may have further members that aren't given here. A pair of members is compared in the methods that have both. The methods disagree on it if two put it in opposite orders, each by more than any stated margin, and it's otherwise too close to tell if one is within that margin. Signs are counted likewise. A percentage is null where the mean size is within the margin. Agreement between methods doesn't show that they're right.", "quantities": [{"quantity": "the binding energy at the best place found, in eV (positive for attraction)", "methods_and_checks": ["Plane-wave PAW DFT, on periodic arrays of dislocations 1 to 4 nm apart. PBEsol relaxed the structures, or RPBE those of Fe, Co and Ni, and the other methods are single points. This kind of calculation narrowly missed its check against measurements. r²SCAN gave 9 of 13 bindings within a factor of 1.5 (median error 18%), while H in Al, N in Fe, O in Ta and Ag in Al were 36 to 70% too weak. Differences between like cases had 13 of 16 signs right, but a median error of 53%, where 50% was allowed. That covers only the hosts Al, Fe, Ni, Cu, Ag, Ta and W."], "members": [{"member": "1/2⟨111⟩ 71° mixed dislocation", "PBEsol": 0.12, "r²SCAN": 0.11, "RPBE": 0.11}, {"member": "1/2⟨111⟩ edge dislocation", "PBEsol": 0.13, "r²SCAN": 0.12, "RPBE": 0.12}, {"member": "1/2⟨111⟩ screw dislocation", "PBEsol": 0.05, "r²SCAN": 0.05, "RPBE": 0.05}, {"member": "⟨100⟩ edge dislocation", "PBEsol": 0.2, "r²SCAN": 0.24, "RPBE": 0.21}], "agreement": {"margin": 0.03, "all methods": {"on_each_member's_sign": {"agree": 4, "disagree": 0}, "on_each_pair's_order": {"agree": 5, "disagree": 0, "too_close_to_tell": 1}}, "r²SCAN against PBEsol": {"on_each_member's_sign": {"agree": 4, "disagree": 0}, "on_each_pair's_order": {"agree": 5, "disagree": 0, "too_close_to_tell": 1}, "mean_difference": 0.005, "mean_absolute_difference_as_percent_of_the_mean_size": 12.0, "mean_absolute_difference_in_changes_between_members_as_percent_of_their_mean_size": 34.8}, "RPBE against PBEsol": {"on_each_member's_sign": {"agree": 4, "disagree": 0}, "on_each_pair's_order": {"agree": 5, "disagree": 0, "too_close_to_tell": 1}, "mean_difference": -0.0025, "mean_absolute_difference_as_percent_of_the_mean_size": 6.0, "mean_absolute_difference_in_changes_between_members_as_percent_of_their_mean_size": 15.2}}}]}